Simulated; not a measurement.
{"formula": "FrLiSe", "space_group": "P4/nmm", "property": "band gap", "method": {"name": "HSE06, without phonons or spin–orbit coupling, but for the values that name the coupling", "program": "dft", "known_error": "In our tests on 150 semiconductors to which it gave 1 to 4 eV, HSE06 missed the measured gap by 0.3 eV on average, and was up to about 1 eV too narrow in ionic ones."}, "notes": ["The change that spin–orbit coupling makes to the gap is from HSE06 made self-consistent with it.", "In our tests on 16 gaps under 4 eV, HSE06 with the coupling was 0.2 eV narrower than measured on average, and it can be 1 eV narrower in an ionic crystal.", "The remaining notes are on the crystal's structure and ground state.", "Nearly all the compounds of Fr from which the hull is built are copies of like elements' compounds, so a missing competing phase is likelier than usual."], "values": {"band_gap_eV": 2.86, "gap_type": "indirect", "valence_top_at": "Z", "conduction_bottom_at": "Γ", "least_direct_gap_eV": 2.92, "least_direct_gap_at": "Γ", "band_gap_with_spin_orbit_eV": 2.68, "least_direct_gap_with_spin_orbit_eV": 2.73}, "structure": {"origin_choice": 2, "cell": {"a": 4.668, "c": 8.143}, "sites": [["Fr", "2c", 0.25, 0.25, 0.344], ["Li", "2a", 0.75, 0.25, 0], ["Se", "2c", 0.25, 0.25, 0.8393]], "relaxed_in": "r²SCAN+rVV10", "starting_structure": "a guess, made by putting other elements into another crystal's structure, with its cell estimated from like compounds, by learned potentials and a fit to DFT's volumes"}, "ground_state": {"method": "r²SCAN+rVV10", "program": "dft", "energy_above_hull_meV_per_atom": 0, "band_gap_eV": 2.55, "band_gap_with_spin_orbit_eV": 2.4, "magnetic_order": "none"}, "run_times": {"this_property": ["HSE06 single point with band energies, 2 runs (6 atoms): 7 s (18 k-points, bands at 1 k-point) and 8 s (75 k-points, bands at 4 k-points) on 16 vCPUs (Intel Xeon).", "HSE06+SOC single point with band energies (6 atoms, 18 k-points, bands at 1 k-point): 97 s on 32 vCPUs (Intel Xeon).", "Together these used 56 vCPU-minutes."]}}